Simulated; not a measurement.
{"material": "P-3m1 Sb₂Te(0001) on P6₃22 BaAl₂O₄(0001)", "family": "metals on semiconductors and insulators", "design": {"substrate": "BaAl2O4", "film": "Sb2Te", "fit": 1}, "method": "One abrupt interface between two stoichiometric slabs in vacuum, at 0 K, with the film strained to the substrate. Indices are on the axes of each space group's standard setting. Each crystal was relaxed beforehand in r²SCAN+rVV10 in VASP. The learned potential PET-MAD ranked its faces and endings, and with D3 chose the arrangement, and but for magnetic metals and some other magnets set the film's thinning and inner displacements and each slab's far face, which DFT holds as they are. r²SCAN+rVV10 in our DFT code (PAW, 480 eV, dipole correction) relaxed up to 6 Å on each side of the interface, and the same atoms of each slab alone, for up to three pairs of endings. The values are those of the pair with the highest work of separation less the cost of its two cuts, which is the potential's less what the bare slabs gain in DFT. Band edges are those of the unstrained bulk crystals in HSE06, plus any spin–orbit shift from r²SCAN in VASP, lined up by the atoms' potentials in each slab's middle, and followed to the interface along any field there.", "check_against_measurements": {"summary": "The barriers were compared with published measurements on 249 pairs, whatever face was measured and with a pair's two barriers related by its measured gap, and were 0.45 eV off for electrons and 0.53 for holes (root mean square), with the largest misses on wide gaps. Their differences between two substrates under one metal beat predicting none, though for electrons only narrowly without the gaps of over 5 eV, but those between two metals on one substrate didn't: they were 0.44 eV off against 0.38, though 70% of those measured at 0.2 eV or more had the right sign. The works were compared with those of 62 pairs, mostly from liquid drops on ceramics or glass and then raised by 28% (the median by which the solid metals' calculated surface energies exceed their liquids' measured surface tensions), and were 0.76 J/m² too high on average, most of all on nitrides, SiC and diamond, and their differences were worse than predicting none (1.04 against 0.54 J/m²). The dipole is unchecked. Where two metals' barriers were calculated to differ by 0.65 eV or more, the measured difference was typically a third of that, so a ranking of metals is the calculation's, and may not hold in real contacts. The 25 electron barriers that were calculated at 0.6 eV or less, with 1.5 eV or more for holes, were 0.5 eV too low on average. About a fifth of the library was added after this comparison: most of its magnets, ordered alloys and semimetals, every crystal of over 24 atoms, and those with Pr, Nd or a noble gas. Eleven electron barriers with those metals, seven of them Cr's, were then 0.77 eV off, or 0.43 without Cr on BN, which was 2.2 eV too low. Three more were stopped unfinished.", "properties": {"electron barrier": {"bar": "missed, with an error in a change of substrate of 0.63 eV, against a bar of 0.40 and 1.31 for predicting no change", "least_change_taken_as_resolved": "0.65 eV"}, "hole barrier": {"bar": "missed, with an error in a change of substrate of 0.80 eV, against a bar of 0.40 and 1.71 for predicting no change", "least_change_taken_as_resolved": "0.8 eV"}}, "failed": {"a barrier's change between two metals on one substrate": "an error of 0.44 eV, against a bar of 0.40 and 0.38 for predicting no change", "work of separation": "an error in a change of 1.04 J/m², against a bar of 0.45 and 0.54 for predicting no change"}}, "known_limit": "Against measurements of liquid metals on crystals with a gap, this method's works of separation did worse than predicting no change. They are those of ideal, clean faces, and can be many times the measured ones, above all on diamond, SiC and nitrides.", "warnings": ["Nothing tests how far the two crystals would react in time, or whether this interface could be grown. Other faces, endings or oxygen contents can give very different values."], "caution": "Some of these results are doubtful; see the notes after them.", "substrate": {"formula": "BaAl2O4", "space_group": "P6_322", "lattice_lengths_A": [5.183, 5.183, 8.867], "face": "(0001)", "cells_in_the_ending": 1, "outer_planes_before_relaxing": "Al, O₃ at 0.5 Å, Al at 1.0 Å, BaO at 2.7 Å", "on_the_relaxed_bare_face": "each element's outermost atom lies at a depth of 0.0 Å for Al, 0.2 Å for O and 2.4 Å for Ba", "hse06_gap_eV": 5.63, "r2scan_rvv10_gap_without_spin_orbit_coupling_eV": 4.43, "spin_orbit_coupling_included": true, "bare_ionisation_energy_eV": 7.17, "bare_electron_affinity_eV": 1.54}, "film": {"formula": "Sb2Te", "space_group": "P-3m1", "lattice_lengths_A": [4.316, 4.316, 17.768], "face": "(0001)", "cells_in_the_ending": 1, "outer_planes_before_relaxing": "Sb, Sb at 1.5 Å", "on_the_relaxed_bare_face": "each element's outermost atom lies at a depth of 0.0 Å for Sb and 7.5 Å for Te", "note": "The lattice lengths are the unstrained crystal's, and the bare levels the strained film's.", "bare_work_function_eV": 4.74}, "fit": "4 cells of Sb₂Te(0001) on 3 of BaAl₂O₄(0001), with [2-1-10] along [1-100], in 69.8 Å² and 141 atoms; the film is strained by +4.0% and +4.0% in the plane and −6.4% along its normal", "values": {"electron_barrier_eV": 3.22, "hole_barrier_eV": 2.42, "work_of_separation_J_per_m2": 0.42, "shortest_distance_across_A": 2.82, "interface_dipole_eV": -0.01}, "standard_errors": {}, "definitions": {"electron_barrier_eV": "The substrate's conduction edge less the Fermi level.", "hole_barrier_eV": "The Fermi level less the substrate's valence edge.", "work_of_separation_J_per_m2": "The energy to part the interface into two relaxed slabs, with the film still strained.", "shortest_distance_across_A": "The shortest distance between an atom of the substrate and one of the film.", "interface_dipole_eV": "How far joining raises the film's levels against the substrate's, from where a common vacuum level puts them."}, "search": ["the learned potential PET-MAD, with D3's dispersion, relaxed 64 placings of 4 pairs of endings, and has a work of separation of 0.51 J/m² for this one", "BaAl₂O₄ ends, before relaxing and in one cell of its face, in Al, O₃ at 0.5 Å, Al at 1.0 Å, BaO at 2.7 Å", "Sb₂Te ends, before relaxing and in one cell of its face, in Sb, Sb at 1.5 Å"], "other_endings": ["in the same DFT with Sb₂Te ending in Te, Sb at 1.7 Å, which ranks 0.03 J/m² behind: electron barrier 3.95 eV, hole barrier 1.68 eV, dipole −0.55 eV and work of separation 0.39 J/m², with a bare work function of 4.94 eV for Sb₂Te and Te–Al nearest across (its joined cell's furthest atom, of O, moved 0.27 Å)", "in the same DFT with BaAl₂O₄ ending in BaO, Al at 1.7 Å, O₃ at 2.2 Å, Al at 2.7 Å, which ranks 0.07 J/m² behind: electron barrier 2.39 eV, hole barrier 3.24 eV, dipole +2.00 eV and work of separation 0.34 J/m², with a bare ionisation energy of 5.99 eV for BaAl₂O₄ and Sb–O nearest across (its joined cell's furthest atom, of Sb, moved 0.71 Å)"], "bonding": "shortest distance across 2.82 Å (Sb–O, the film's atom first); contacts within 1.17 times their covalent radii and 0.7 Å of both atoms' shortest: Sb–Al 4.3 per nm² at 2.89–2.90 Å", "structure": {"cell_A": [[0.0, 8.978, 0.0], [-7.775, -4.489, 0.0], [0.0, 0.0, 50.4]], "symbols": "Ba O Al O O O Al Ba O Al O O O Al Ba O Al O O O Al Ba O Al O O O Al Ba O Al O O O Al Ba O Al O O O Al Ba O Al O O O Al Ba O Al O O O Al Ba O Al O O O Al Ba O Al O O O Al Ba O Al O O O Al Ba O Al O O O Al Ba O Al O O O Al Ba O Al O O O Al Ba O Al O O O Al Te Sb Te Sb Te Sb Sb Sb Sb Te Sb Te Sb Te Sb Sb Sb Sb Te Sb Te Sb Te Sb Sb Sb Sb Te Sb Te Sb Te Sb Sb Sb Sb", "substrate_atoms": 105, "positions_from_the_learned_potential_A": [[-5.19, -0.0, 6.9], [-2.58, 1.5, 6.64], [-2.59, 1.5, 8.37], [-6.87, 2.91, 8.95], [-4.27, 1.58, 8.94], [-4.42, 4.5, 8.95], [-5.18, 2.99, 9.43], [-5.18, 0.0, 11.17], [-5.18, 2.99, 11.17], [-5.18, 2.99, 12.91], [-5.95, 4.49, 13.38], [-6.09, 1.58, 13.38], [-3.5, 2.91, 13.38], [-2.59, 1.5, 13.86], [-5.18, -0.0, 15.6], [-2.59, 1.5, 15.6], [-2.59, 1.5, 17.34], [-6.86, 2.91, 17.82], [-4.27, 1.58, 17.82], [-4.41, 4.49, 17.82], [-5.18, 2.99, 18.3], [-5.18, -0.0, 20.03], [-5.18, 2.99, 20.03], [-5.18, 2.99, 21.77], [-5.95, 4.49, 22.25], [-6.09, 1.58, 22.25], [-3.5, 2.91, 22.25], [-2.6, 1.49, 22.74], [-5.19, 0.0, 24.38], [-2.83, 1.41, 24.47], [-2.67, 1.5, 26.21], [-6.87, 2.85, 26.68], [-4.24, 1.65, 26.98], [-4.49, 4.43, 26.31], [-5.21, 3.07, 27.02], [-0.0, -0.0, 6.9], [-5.18, 5.98, 6.64], [-5.18, -2.99, 8.37], [-1.69, 2.91, 8.95], [-6.86, -2.91, 8.94], [-7.01, 0.01, 8.95], [-0.0, 2.99, 9.43], [-0.0, 0.0, 11.17], [-7.77, -1.5, 11.17], [-7.78, -1.5, 12.91], [-0.77, 4.49, 13.38], [-0.91, 1.58, 13.38], [-6.09, -1.58, 13.38], [-5.18, -2.99, 13.86], [0.0, 0.0, 15.6], [-5.18, -2.99, 15.6], [-5.18, -2.99, 17.34], [-1.68, 2.91, 17.82], [-6.86, -2.91, 17.82], [-7.01, -0.0, 17.82], [-7.78, -1.5, 18.3], [0.0, 0.0, 20.03], [-7.78, -1.5, 20.03], [-7.78, -1.5, 21.77], [-0.77, 4.49, 22.25], [-0.91, 1.58, 22.25], [-6.09, -1.58, 22.25], [-5.18, -2.98, 22.75], [-0.01, -0.01, 24.62], [-5.13, -2.73, 24.48], [-5.15, -2.95, 26.21], [-1.62, 2.89, 26.33], [-6.83, -2.87, 26.66], [-7.11, -0.0, 26.99], [-0.07, 2.93, 27.02], [-2.6, 4.49, 6.9], [-7.77, 1.5, 6.64], [-0.0, 5.99, 8.37], [-4.28, -1.58, 8.95], [-1.68, 6.07, 8.94], [-1.82, 0.01, 8.95], [-2.59, -1.5, 9.43], [-2.59, 4.49, 11.17], [-2.59, 7.48, 11.17], [-2.59, 7.48, 12.91], [-3.36, -0.0, 13.38], [-3.5, 6.07, 13.38], [-0.91, 7.4, 13.38], [-0.0, 5.99, 13.86], [-2.59, 4.49, 15.6], [-0.0, 5.99, 15.6], [-0.0, 5.99, 17.34], [-4.27, -1.58, 17.82], [-1.68, 6.07, 17.82], [-1.82, -0.0, 17.82], [-2.59, 7.48, 18.3], [-2.59, 4.49, 20.03], [-2.59, 7.48, 20.03], [-2.59, 7.48, 21.77], [-3.36, -0.0, 22.25], [-3.5, 6.07, 22.25], [-0.91, 7.4, 22.25], [-7.76, 1.49, 22.74], [-2.6, 4.48, 24.41], [-7.58, 1.33, 24.48], [-7.76, 1.43, 26.21], [-4.23, -1.69, 27.02], [-1.71, 6.14, 26.31], [-1.9, 0.01, 26.67], [-2.52, 7.45, 27.03], [-7.76, 4.48, 43.76], [-6.47, 2.24, 42.18], [-1.29, 6.73, 40.29], [-7.77, 4.49, 38.46], [-6.47, 2.24, 36.86], [-1.29, 6.72, 34.54], [-7.77, 4.48, 33.1], [-6.44, 2.14, 30.84], [-1.35, 6.77, 29.58], [-7.76, -0.0, 43.76], [-6.47, -2.25, 42.18], [-1.29, 2.24, 40.29], [-7.77, -0.0, 38.46], [-6.47, -2.25, 36.86], [-1.29, 2.24, 34.54], [-7.76, -0.03, 33.12], [-6.38, -2.18, 30.85], [-1.21, 2.27, 29.59], [-3.88, 6.73, 43.76], [-2.58, 4.48, 42.18], [-5.18, 4.48, 40.29], [-3.88, 6.73, 38.46], [-2.58, 4.48, 36.86], [-5.17, 4.48, 34.54], [-3.87, 6.74, 33.12], [-2.58, 4.49, 30.94], [-5.18, 4.41, 29.58], [-3.88, 2.24, 43.76], [-2.58, -0.0, 42.18], [-5.18, -0.0, 40.29], [-3.88, 2.24, 38.46], [-2.58, -0.01, 36.86], [-5.17, -0.01, 34.54], [-3.9, 2.23, 33.12], [-2.69, 0.03, 30.84], [-5.18, -0.01, 29.08]], "relaxed_positions_A": [[-5.19, -0.0, 6.9], [-2.58, 1.5, 6.64], [-2.59, 1.5, 8.37], [-6.87, 2.91, 8.95], [-4.27, 1.58, 8.94], [-4.42, 4.5, 8.95], [-5.18, 2.99, 9.43], [-5.18, 0.0, 11.17], [-5.18, 2.99, 11.17], [-5.18, 2.99, 12.91], [-5.95, 4.49, 13.38], [-6.09, 1.58, 13.38], [-3.5, 2.91, 13.38], [-2.59, 1.5, 13.86], [-5.18, 0.0, 15.6], [-2.59, 1.5, 15.6], [-2.59, 1.5, 17.34], [-6.86, 2.91, 17.82], [-4.27, 1.58, 17.82], [-4.41, 4.49, 17.82], [-5.18, 2.99, 18.3], [-5.18, 0.0, 20.03], [-5.18, 2.99, 20.03], [-5.18, 2.99, 21.77], [-5.95, 4.49, 22.25], [-6.09, 1.58, 22.25], [-3.5, 2.91, 22.25], [-2.6, 1.49, 22.74], [-5.18, 0.0, 24.37], [-2.83, 1.4, 24.47], [-2.66, 1.51, 26.21], [-6.87, 2.85, 26.69], [-4.23, 1.67, 26.98], [-4.49, 4.42, 26.28], [-5.21, 3.07, 27.01], [-0.0, -0.0, 6.9], [-5.18, 5.98, 6.64], [-5.18, -2.99, 8.37], [-1.69, 2.91, 8.95], [-6.86, -2.91, 8.94], [-7.01, 0.01, 8.95], [-0.0, 2.99, 9.43], [-0.0, 0.0, 11.17], [-7.77, -1.5, 11.17], [-7.78, -1.5, 12.91], [-0.77, 4.49, 13.38], [-0.91, 1.58, 13.38], [-6.09, -1.58, 13.38], [-5.18, -2.99, 13.86], [0.0, 0.0, 15.6], [-5.18, -2.99, 15.6], [-5.18, -2.99, 17.34], [-1.68, 2.91, 17.82], [-6.86, -2.91, 17.82], [-7.01, 0.0, 17.82], [-7.78, -1.5, 18.3], [0.0, 0.0, 20.03], [-7.78, -1.5, 20.03], [-7.78, -1.5, 21.77], [-0.77, 4.49, 22.25], [-0.91, 1.58, 22.25], [-6.09, -1.58, 22.25], [-5.18, -2.98, 22.74], [-0.01, -0.01, 24.59], [-5.13, -2.72, 24.47], [-5.15, -2.95, 26.21], [-1.61, 2.89, 26.3], [-6.82, -2.87, 26.66], [-7.12, -0.0, 26.99], [-0.07, 2.93, 27.02], [-2.6, 4.49, 6.9], [-7.77, 1.5, 6.64], [0.0, 5.99, 8.37], [-4.28, -1.58, 8.95], [-1.68, 6.07, 8.94], [-1.82, 0.01, 8.95], [-2.59, -1.5, 9.43], [-2.59, 4.49, 11.17], [-2.59, 7.48, 11.17], [-2.59, 7.48, 12.91], [-3.36, 0.0, 13.38], [-3.5, 6.07, 13.38], [-0.91, 7.4, 13.38], [0.0, 5.99, 13.86], [-2.59, 4.49, 15.6], [0.0, 5.99, 15.6], [0.0, 5.99, 17.34], [-4.27, -1.58, 17.82], [-1.68, 6.07, 17.82], [-1.82, 0.0, 17.82], [-2.59, 7.48, 18.3], [-2.59, 4.49, 20.03], [-2.59, 7.48, 20.03], [-2.59, 7.48, 21.77], [-3.36, 0.0, 22.25], [-3.5, 6.07, 22.25], [-0.91, 7.4, 22.25], [-7.76, 1.49, 22.74], [-2.6, 4.49, 24.39], [-7.57, 1.34, 24.48], [-7.76, 1.43, 26.21], [-4.23, -1.69, 27.01], [-1.71, 6.14, 26.3], [-1.89, 0.02, 26.68], [-2.51, 7.45, 27.02], [-7.79, 4.45, 43.85], [-6.49, 2.2, 42.26], [-1.31, 6.69, 40.38], [-7.79, 4.45, 38.54], [-6.5, 2.2, 36.94], [-1.31, 6.69, 34.63], [-7.79, 4.45, 33.14], [-6.43, 2.15, 30.89], [-1.33, 6.78, 29.59], [-7.79, -0.04, 43.85], [-6.49, -2.29, 42.26], [-1.31, 2.2, 40.38], [-7.79, -0.04, 38.54], [-6.5, -2.29, 36.94], [-1.31, 2.2, 34.63], [-7.78, -0.04, 33.18], [-6.39, -2.17, 30.88], [-1.22, 2.27, 29.59], [-3.9, 6.69, 43.85], [-2.61, 4.45, 42.26], [-5.2, 4.45, 40.38], [-3.91, 6.69, 38.54], [-2.61, 4.45, 36.94], [-5.2, 4.44, 34.63], [-3.89, 6.7, 33.17], [-2.58, 4.49, 30.98], [-5.18, 4.43, 29.58], [-3.9, 2.2, 43.85], [-2.61, -0.04, 42.26], [-5.2, -0.04, 40.38], [-3.91, 2.2, 38.54], [-2.61, -0.04, 36.94], [-5.2, -0.05, 34.63], [-3.91, 2.21, 33.17], [-2.69, 0.03, 30.88], [-5.17, 0.0, 29.07]], "largest_force_eV_per_A": 0.048}, "notes_on_the_results": {"warnings": ["Sb₂Te has few states at its Fermi level, which its faces, strain or doping can therefore move, and it's calculated without spin–orbit coupling."]}, "run_times": ["structure search with the learned potential PET-MAD and D3 (141 atoms): 427 s on 16 vCPUs (AMD EPYC).", "r²SCAN+rVV10 potentials and edges of a bulk crystal in our DFT code (14 atoms): 6 s on 16 vCPUs (AMD EPYC).", "HSE06 band edges of a bulk crystal in our DFT code (14 atoms): 11 s on 16 vCPUs (AMD EPYC).", "r²SCAN+rVV10 relaxation of a slab in our DFT code, 7 runs (36 to 141 atoms): 31 to 541 s each on 16 vCPUs (AMD EPYC, Intel Xeon).", "r²SCAN+rVV10 single point of a slab in our DFT code, 5 runs (105 to 141 atoms): 139 to 681 s each on 60 vCPUs (AMD EPYC).", "r²SCAN+rVV10 single point of a slab in our DFT code, 2 runs (36 atoms): 100 to 142 s each on 16 vCPUs (AMD EPYC)."]}